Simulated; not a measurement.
{"formula": "SrAg2In2", "space_group": "Pnma", "property": "orbital make-up of the electronic states", "method": {"name": "r²SCAN, with Löwdin's projections of the states", "program": "our DFT code", "known_error": "In our tests on 61 crystals, our DFT code and VASP agreed within 0.05 eV on a centre and 1 point on a share nine times in ten, but another choice of orbitals often changes a share by 10 to 60% of itself, and typically moves a centre by 0.1 eV, or by 0.3 for an early metal's d and 0.7 for a metal's p."}, "notes": ["Our DFT code projects the states on free atoms' orbitals, made orthogonal by Löwdin's method, and our own script averages over energy, so counts and shares are approximate.", "A shell's centre is the mean energy of the middle 80% of its filled states, over all its element's atoms, and its marks are the means around their 10% and 90% points. Its count includes its share of the bonds, so a formally empty shell has one too.", "Energies are from the Fermi level, and states are counted down to −12 eV, or −17 for In 5s and In 5p. A shell may have gaps between its marks, so its centre is a mean and needn't be a level. Weight in a distant band can pull a mark far out, and the centre too.", "Densities of states are of both spins, and are converged to about 5%, except beside narrow peaks and in dips. Those at the Fermi level are averaged over about 0.1 eV, so beside a steep edge they take in its tail.", "The rest of the states lies in shells that aren't named, such as most elements' outer s, or in no orbital, as between the atoms. Most metals' empty p shells aren't projected on, so their neighbours' counts and shares take in part of that weight.", "The empty d shell of Sr is projected on for the shares, and not for the counts.", "The d shell of Sr is wide enough to take in part of the neighbours' states, so its weight at the Fermi level can be too high.", "These states are calculated without spin–orbit coupling, which would split In 5p."], "values": {"filled_shells": {"Ag 4d": {"electrons_per_atom": 9.8, "centre_eV": -5.1, "lower_mark_eV": -5.9, "upper_mark_eV": -4.4}, "In 5s": {"electrons_per_atom": 1.4, "centre_eV": -5.45, "lower_mark_eV": -7.9, "upper_mark_eV": -1.5}, "In 5p": {"electrons_per_atom": 2.6, "centre_eV": -2.34, "lower_mark_eV": -6.0, "upper_mark_eV": -0.3}}, "states_at_the_fermi_level_per_eV_per_atom": 0.5, "mean_states_per_eV_per_atom_in_ranges_from_the_fermi_level": {"−1.5 to 0 eV": 0.43, "−0.3 to 0 eV": 0.5, "0 to 0.3 eV": 0.46, "0 to 1.5 eV": 0.35}, "shares_at_the_fermi_level_percent": {"In 5p": 57, "Sr 4d": 23, "Ag 4d": 5, "In 5s": 4, "the rest": 11}, "states_at_the_fermi_level_per_eV_per_atom_of_its_element": {"Sr 4d": 0.56, "Ag 4d": 0.063, "In 5s": 0.054, "In 5p": 0.71}}, "structure": {"cell": {"a": 8.702, "b": 4.654, "c": 12.447}, "sites": [["Sr", "4c", 0.2155, 0.25, 0.1694], ["Ag", "4c", 0.4112, 0.25, 0.487], ["Ag", "4c", 0.4894, 0.25, 0.83], ["In", "4c", 0.0988, 0.25, 0.4496], ["In", "4c", 0.1562, 0.25, 0.8622]], "relaxed_in": "r²SCAN", "starting_structure": "a guess, made by putting other elements into another crystal's structure, and relaxing or resizing it with learned potentials"}, "ground_state": {"method": "r²SCAN", "program": "our DFT code", "energy_above_hull_meV_per_atom": 25, "magnetic_order": "none"}, "notes_on_the_results": {"notes": ["Within 1.5 eV of the Fermi level the density of states, per eV and atom and averaged over about 0.1 eV, is highest (0.54) at −0.25 eV. Within 1.5 eV of the Fermi level it is lowest (0.28) at +0.75 eV."]}, "run_times": {"this_property": ["Our DFT code, r²SCAN single point with density of states, 2 runs (20 atoms, 96 k-points, 672-point k-mesh for the density of states): 97 s to 2.9 min each on 16 vCPUs.", "Of these, the runs added for the analysis of the shells (methods run: r²SCAN) used 26 vCPU-minutes.", "Of these, the runs added for the analysis of the Fermi level (methods run: r²SCAN) used 46 vCPU-minutes.", "A calculation may also rest on runs that weren't added for it."]}}